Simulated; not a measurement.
{"property": "segregation of a dopant, solute or vacancy to a planar fault", "host": "InSb", "host_structure": "zinc-blende", "fault": "intrinsic stacking fault on (1 1 1)", "guest": "C on a site of In, at a charge of +1", "series": ["Guests on sites of In at the intrinsic stacking fault on (1 1 1) in zinc-blende InSb"], "definition": "A segregation energy is that of the cell with the guest at a site, less that with it at the reference, 8.1 Å from the fault's middle. A negative one means that the fault binds the guest. The cell has a uniform background of opposite charge, and no free carriers. The record is for this charge alone, which needn't be the stable one. The fault is polar: in r²SCAN an electron's potential energy steps by +0.004 eV across it, as the height rises towards the cation face. So a positive guest lies 0.004 eV higher anywhere below the fault, until free carriers screen the step. Its energies are shifted to count from the crystal on the other side, with the repeated cell's own field taken out. Every method takes r²SCAN's step, so they agree more than they otherwise would. ", "method": "r²SCAN in VASP 6.6.1, with plane waves and PAW, in a fixed periodic cell of 120 sites, in which the faults lie 19 Å apart and the guest 16.1 Å from its images. The learned potential PET-MAD, which knows no charge, relaxed 20 starts, with the guest or its neighbours pushed off each site. r²SCAN relaxed every atom, from each ideal site, shaken and without symmetry. It took the PAW files Sb_GW, In and C, and our own optimiser moved the atoms. Any Bader charges are critic2's, on VASP's grid, and any moments are within the PAW spheres. The plane waves had a cutoff of 500 eV, with Gaussian smearing of 0.01 eV, and energies are taken to zero width. The k-mesh was 2×2×1, shifted off Γ. Each final structure was run with and without spin, unless it had closed shells and a gap of over 0.4 eV, and the lower state kept. HSE06 and PBEsol repeated the main sites as single points on r²SCAN's structures, at 500 and 500 eV. The structures were scaled by 0.996 for PBEsol, which brings the pure host to that functional's own volume. HSE06 began from r²SCAN's spin, at the one k-point (¼, ¼, ¼) and with a coarser grid for the orbitals, and its energies add r²SCAN's change from those to its own mesh and grid. There is no spin–orbit coupling, and no vibration or temperature. Neighbours are listed out to 3.47 Å, or to 1.22 times the nearest one's distance if that is more. The clean fault's and the perfect crystal's values are from smaller cells, with their own meshes and cutoffs. VASP's warning BRMIX is harmless where it comes from starting a charged cell with neutral atoms' densities.", "known_errors": "No segregation energy has been checked against a measurement. Wider or longer cells moved ten guests' energies by 0.003 eV (3%) on average, and at most by 0.019. A search with about three times the starts, and harder shakes, changed one of 32 cases drawn at random by over 0.01 eV: an interstitial H, by 0.08. None of those guests had a lone pair. Any checks and tests that are quoted were made in another program, our DFT code, on like cells. On 33 cases in semiconductors, the two programs' segregation energies differed on average by 0.005 eV (2%) in r²SCAN and 0.004 (2%) in HSE06, and at most by 0.04 of 1.5 eV.", "doubts": ["Some of these results are doubtful; see the notes after them."], "segregation_energy_on_the_site_nearest_the_fault's_middle_eV": {"r2SCAN": 0.004, "HSE06": -0.006, "PBEsol": -0.01}, "agreement": "Every method is within 0.01 of zero.", "lowest_site_near_the_fault": {"height_ang": 4.28, "segregation_energy_eV": {"r2SCAN": -0.01, "HSE06": -0.011, "PBEsol": -0.011}}, "sites": [{"height_ang": 0.48, "segregation_energy_eV": {"r2SCAN": 0.004, "HSE06": -0.006, "PBEsol": -0.01}, "r2SCAN": {"without_the_guest": {"stacking": "hexagonal", "neighbours_ang": "3 Sb at 2.844, 1 Sb at 2.854"}, "neighbours_ang": "3 Sb at 2.312, 1 Sb at 2.352", "move_off_the_site_ang": 0.05, "bader_charge_e": -1.0, "gap_on_a_mesh_that_misses_the_band_edges_eV": 0.59}}, {"height_ang": -3.33, "segregation_energy_eV": {"r2SCAN": 0.059, "HSE06": 0.051, "PBEsol": 0.049}, "r2SCAN": {"without_the_guest": {"stacking": "hexagonal", "neighbours_ang": "3 Sb at 2.843, 1 Sb at 2.855"}, "neighbours_ang": "3 Sb at 2.315, 1 Sb at 2.357", "move_off_the_site_ang": 0.02, "bader_charge_e": -1.0, "gap_on_a_mesh_that_misses_the_band_edges_eV": 0.55}}, {"height_ang": 4.28, "segregation_energy_eV": {"r2SCAN": -0.01, "HSE06": -0.011, "PBEsol": -0.011}, "r2SCAN": {"without_the_guest": {"stacking": "cubic", "neighbours_ang": "4 Sb at 2.843"}, "neighbours_ang": "3 Sb at 2.319, 1 Sb at 2.326", "move_off_the_site_ang": 0.02, "bader_charge_e": -1.0, "gap_on_a_mesh_that_misses_the_band_edges_eV": 0.55}}, {"height_ang": -7.12, "segregation_energy_eV": {"r2SCAN": 0.038}, "r2SCAN": {"without_the_guest": {"stacking": "cubic", "neighbours_ang": "4 Sb at 2.842"}, "neighbours_ang": "4 Sb at 2.326", "move_off_the_site_ang": 0.0, "bader_charge_e": -1.0, "gap_on_a_mesh_that_misses_the_band_edges_eV": 0.53}}, {"height_ang": 8.07, "role": "the reference", "stands_at_eV": 0.0, "r2SCAN": {"without_the_guest": {"stacking": "cubic", "neighbours_ang": "4 Sb at 2.842"}, "neighbours_ang": "4 Sb at 2.323", "move_off_the_site_ang": 0.01, "bader_charge_e": -1.0, "gap_on_a_mesh_that_misses_the_band_edges_eV": 0.52}}], "clean_fault_r2SCAN": {"energy_mJ_per_m2": 34.8, "expansion_along_the_normal_ang": 0.02, "volume_for_each_site_ang3": 35.42}, "perfect_crystal_r2SCAN": {"space_group": "F-43m (216)", "unstrained_cell_to_which_the_indices_refer": {"a_ang": 6.566, "b_ang": 6.566, "c_ang": 6.566, "alpha": 90.0, "beta": 90.0, "gamma": 90.0}, "bulk_modulus_at_fixed_shape_and_sites_GPa": 43, "unstrained_gap_on_its_own_denser_mesh_eV": 0.0}, "structures_r2SCAN": {"about": "The atoms are those nearest the guest, in Å from it, with z along the fault's normal.", "cell_ang": [[13.928, -8.041, 0.0], [0.0, 16.083, 0.0], [0.0, 0.0, 18.974]], "at_a_height_of_0.48_ang": ["C 0.000 0.000 0.000", "Sb -1.891 -1.093 -0.753", "Sb 0.002 2.186 -0.754", "Sb 1.894 -1.093 -0.754", "Sb 0.001 0.000 2.352", "In -2.211 -1.278 -3.686", "In 0.002 2.555 -3.686", "In 2.215 -1.278 -3.686", "In 2.315 3.860 0.062", "In 4.501 0.073 0.062", "In -4.501 0.074 0.063", "In -2.313 3.862 0.062", "In -2.186 -3.936 0.063", "In 2.189 -3.936 0.062", "In -2.279 -1.317 3.673", "In 0.002 2.634 3.672", "In 2.283 -1.317 3.672", "Sb 0.002 0.000 -4.857"], "at_the_reference": ["C 0.000 0.000 0.000", "Sb 1.898 1.095 -0.768", "Sb -0.003 -0.003 2.323", "Sb -0.002 -2.192 -0.767", "Sb -1.900 1.094 -0.768", "In 2.203 1.273 -3.693", "In -0.001 -2.545 -3.693", "In -2.205 1.272 -3.694", "In -0.002 2.633 3.637", "In 2.279 -1.318 3.637", "In -2.285 -1.319 3.637", "In 2.208 3.926 0.035", "In 4.505 -0.051 0.036", "In -2.297 -3.877 0.036", "In 2.294 -3.879 0.036", "In -2.212 3.925 0.035", "In -4.506 -0.051 0.036"]}, "notes_on_the_results": {"doubts": ["The two farthest sites differ by 0.034 eV, or 58% of the largest energy near the fault, so the reference is that uncertain."]}, "run_times": ["r²SCAN relaxation of the perfect crystal, in VASP (2 atoms): 174 s on 16 vCPUs (AMD EPYC).", "r²SCAN relaxation of a fault, with single points of it and of the perfect crystal, in VASP, 2 runs (10 to 28 atoms): 151 to 492 s each on 32 vCPUs (Intel Xeon).", "a search of a guest's sites and forms on the learned potential PET-MAD (120 atoms): 89 s on 16 vCPUs (AMD EPYC).", "r²SCAN runs of the wide cell without a guest, in VASP, 2 runs (120 atoms): 989 to 1,441 s each on 32 vCPUs (AMD EPYC).", "r²SCAN relaxation and single point of a guest at one site, in VASP, 5 runs (120 atoms): 2,939 to 3,812 s each on 32 vCPUs (AMD EPYC, Intel Xeon).", "HSE06 single points on r²SCAN's structures, in VASP, 4 runs (120 atoms): 1,813 to 2,602 s each on 32 vCPUs (AMD EPYC, Intel Xeon).", "PBEsol search for the perfect crystal's volume, in VASP (2 atoms): 21 s on 16 vCPUs (Intel Xeon).", "PBEsol single points on r²SCAN's structures, in VASP, 4 runs (120 atoms): 284 to 1,424 s each on 32 vCPUs (AMD EPYC, Intel Xeon)."]}